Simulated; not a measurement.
{"formula": "VTe4At", "space_group": "P-1", "property": "relaxed structure and formation energy", "method": {"name": "r²SCAN+rVV10", "program": "our DFT code", "known_error": "On layered crystals in our tests, it missed measured formation enthalpies by 0.08 eV per atom and volumes by 1.9% on average."}, "notes": ["DFT took every step of the relaxation. No distortion of lower symmetry was looked for, except any that an order of spins or orbitals brings, so the crystal may be unstable against one.", "The values with spin–orbit coupling rest on a further run, with no atom moved and the spins started along c. All the others leave it out. In our tests on six compounds, our DFT code and VASP differed by 0.01 eV per atom on average in the coupling's effect on the formation energy.", "The hull is built from a list of measured and predicted phases of these elements, in the same method. Most of those were relaxed by a learned potential and then loosely by DFT, which in a few left the potential's cell as it was.", "A label such as Te1 counts that element's sites, in the structure's order.", "Our list of phases has no other structure of this formula, so none was compared.", "Nearly all the compounds of At from which the hull is built are copies of like elements' compounds, so a missing competing phase is likelier than usual.", "Spin–orbit coupling, left out unless a result names it, is strong in At. In our r²SCAN tests it raised four astatides' formation energies by 0.2 eV per At atom, lowered KAtF₄'s by as much, and narrowed the astatides' gaps by up to 0.9 eV.", "Astatine has no stable isotope, so this crystal is radioactive.", "Its gap is called direct or indirect in the zone of the magnetic cell, which is twice as large as the crystal's primitive cell and folds its bands.", "Its band edges weren't searched for again with spin–orbit coupling, so its gap with that may be too wide. Its two gaps alone don't show whether spin–orbit coupling has inverted the bands.", "Without a U, the gap in r²SCAN+rVV10 of a compound with moments on an open d shell can be several times too narrow.", "With spin–orbit coupling a gap in r²SCAN+rVV10 is usually too narrow, unless the bands are inverted, so it needn't be nearer the real one than the gap without.", "r²SCAN+rVV10 can choose the wrong magnetic order, or give one to a crystal that really has none."], "caution": "Some of these results are doubtful; see the notes after them.", "structure": {"cell": {"a": 7.011, "b": 7.86, "c": 8.415, "alpha": 111.15, "beta": 100.38, "gamma": 104.32}, "sites": [["V", "2i", 0.2806, 0.0033, 0.4983], ["Te", "2i", 0.0163, 0.9033, 0.7028], ["Te", "2i", 0.1157, 0.2985, 0.6553], ["Te", "2i", 0.399, 0.8671, 0.1969], ["Te", "2i", 0.4373, 0.7425, 0.5678], ["At", "2i", 0.2374, 0.3876, 0.0932]], "relaxed_in": "r²SCAN+rVV10", "before_relaxation": {"source": "a guess, made by putting other elements into another crystal's structure, with its cell estimated from like compounds, by learned potentials and a fit to DFT's volumes", "space_group": "P-1", "cell": {"a": 6.975, "b": 8.189, "c": 9.044, "alpha": 114.98, "beta": 105.47, "gamma": 98.3}, "sites": [["V", "2i", 0.2183, 0.0003, 0.4993], ["Te", "2i", 0.0314, 0.8927, 0.6967], ["Te", "2i", 0.1198, 0.3228, 0.6706], ["Te", "2i", 0.3904, 0.8534, 0.2228], ["Te", "2i", 0.4601, 0.768, 0.5468], ["At", "2i", 0.2419, 0.3739, 0.0743]]}}, "values": {"formation_energy_eV_per_atom": -0.227, "energy_above_hull_meV_per_atom": 56, "band_gap_eV": 0.38, "gap_is_direct": false, "least_direct_gap_eV": 0.57, "density_g_per_cm3": 6.4, "volume_Å3_per_atom": 33.33, "magnetic_order": "antiferromagnetic", "kind_of_order_is_decided_in_this_method": true, "net_moment_μB_per_formula_unit": 0.0, "formation_energy_with_spin_orbit_eV_per_atom": -0.215, "band_gap_with_spin_orbit_eV": 0.18, "dimensions_of_bonding": 2, "is_polar": false, "nearest_neighbours_Å": {"Te–Te": 2.7, "V–Te": 2.73, "Te–At": 3.38}, "neighbours": {"V": "8 Te at 2.73 to 2.90 Å and 1 V at 3.08 Å", "Te1": "2 Te at 2.70 and 3.20 Å and 2 V at 2.85 and 2.90 Å", "Te2": "2 Te at 2.70 and 3.20 Å, 2 V at 2.85 and 2.87 Å and 1 At at 3.39 Å", "Te3": "2 V at 2.74 and 2.75 Å, 1 Te at 2.78 Å and 1 At at 3.38 Å", "Te4": "2 V at 2.73 and 2.74 Å and 1 Te at 2.78 Å", "At": "2 Te at 3.38 and 3.39 Å (89° apart)"}, "lowest_mixture_of_other_formulas": [{"formula": "Te", "share_of_atoms": 0.458}, {"formula": "VTe2", "space_group": "Pa-3", "share_of_atoms": 0.312, "formation_energy_eV_per_atom": -0.547, "structure_is_by_analogy": true}, {"formula": "V3At8", "space_group": "R-3m", "share_of_atoms": 0.229, "formation_energy_eV_per_atom": -0.492, "structure_is_by_analogy": true}], "energy_above_that_mixture_meV_per_atom": 56}, "notes_on_the_results": {"notes": ["The crystal's relaxation moved far from the starting structure.", "Through its 8 Te, V shares faces with 2 V. That count leaves out At.", "The strongest bonds, judged by their lengths, form layers, and the shortest contact between those is Te–At at 3.64 Å.", "The formation energy is relative to bcc V, trigonal Te and solid At₂ (a calculated form, as the solid has never been made)."]}, "run_times": {"relaxation_and_ground_state": ["Our DFT code, r²SCAN+rVV10 single point, 31 runs (spin-polarised): from 18 s (12 atoms, 48 k-points, light settings) to 3.5 min (24 atoms, 48 k-points, light settings) on 16 vCPUs, summing to 32 min.", "Our DFT code, r²SCAN+rVV10 single point (12 atoms, 36 k-points, light settings): 61 s on 4 vCPUs (Intel Xeon).", "Our DFT code, r²SCAN+rVV10 relaxation, unconverged, 2 runs (spin-polarised, 30 steps): 13 min (12 atoms, 48 k-points) and 35 min (24 atoms, 24 k-points) on 16 vCPUs (Intel Xeon).", "Our DFT code, r²SCAN+rVV10 relaxation, 5 runs (spin-polarised): from 64 s (24 atoms, 24 k-points, 2 steps) to 41 min (24 atoms, 24 k-points, 24 steps) on 16 vCPUs, summing to 86 min.", "Our DFT code, r²SCAN+rVV10 single point with band energies, 4 runs (24 atoms, spin-polarised): from 69 s (18 k-points, bands at 14 k-points) to 24 min (56 k-points, bands at 111 k-points) on 16 vCPUs, summing to 37 min.", "Our DFT code, r²SCAN+rVV10+SOC single point with band energies (24 atoms, 18 k-points, bands at 14 k-points): 26 min on 16 vCPUs (Intel Xeon).", "Together these used 61 vCPU-hours."]}}